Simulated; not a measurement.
{"material": "Pm-3m PrCd(110) on R-3m KLaO₂(10-14)", "family": "metals on semiconductors and insulators", "design": {"substrate": "KLaO2", "film": "PrCd", "fit": 1}, "method": "One abrupt interface between two stoichiometric slabs in vacuum, at 0 K, with the film strained to the substrate. Indices are on the axes of each space group's standard setting. Each crystal was relaxed beforehand in r²SCAN+rVV10 in VASP. The learned potential PET-MAD ranked its faces and endings, and with D3 chose the arrangement, and but for magnetic metals and some other magnets set the film's thinning and inner displacements and each slab's far face, which DFT holds as they are. r²SCAN+rVV10 in our DFT code (PAW, 480 eV, dipole correction) relaxed up to 6 Å on each side of the interface, and the same atoms of each slab alone, for up to three pairs of endings. The values are those of the pair with the highest work of separation less the cost of its two cuts, which is the potential's less what the bare slabs gain in DFT. Band edges are those of the unstrained bulk crystals in HSE06, plus any spin–orbit shift from r²SCAN in VASP, lined up by the atoms' potentials in each slab's middle, and followed to the interface along any field there.", "check_against_measurements": {"summary": "The barriers were compared with published measurements on 249 pairs, whatever face was measured and with a pair's two barriers related by its measured gap, and were 0.45 eV off for electrons and 0.53 for holes (root mean square), with the largest misses on wide gaps. Their differences between two substrates under one metal beat predicting none, though for electrons only narrowly without the gaps of over 5 eV, but those between two metals on one substrate didn't: they were 0.44 eV off against 0.38, though 70% of those measured at 0.2 eV or more had the right sign. The works were compared with those of 62 pairs, mostly from liquid drops on ceramics or glass and then raised by 28% (the median by which the solid metals' calculated surface energies exceed their liquids' measured surface tensions), and were 0.76 J/m² too high on average, most of all on nitrides, SiC and diamond, and their differences were worse than predicting none (1.04 against 0.54 J/m²). The dipole is unchecked. Where two metals' barriers were calculated to differ by 0.65 eV or more, the measured difference was typically a third of that, so a ranking of metals is the calculation's, and may not hold in real contacts. The 25 electron barriers that were calculated at 0.6 eV or less, with 1.5 eV or more for holes, were 0.5 eV too low on average. About a fifth of the library was added after this comparison: most of its magnets, ordered alloys and semimetals, every crystal of over 24 atoms, and those with Pr, Nd or a noble gas. Eleven electron barriers with those metals, seven of them Cr's, were then 0.77 eV off, or 0.43 without Cr on BN, which was 2.2 eV too low. Three more were stopped unfinished.", "properties": {"electron barrier": {"bar": "missed, with an error in a change of substrate of 0.63 eV, against a bar of 0.40 and 1.31 for predicting no change", "least_change_taken_as_resolved": "0.65 eV"}, "hole barrier": {"bar": "missed, with an error in a change of substrate of 0.80 eV, against a bar of 0.40 and 1.71 for predicting no change", "least_change_taken_as_resolved": "0.8 eV"}}, "failed": {"a barrier's change between two metals on one substrate": "an error of 0.44 eV, against a bar of 0.40 and 0.38 for predicting no change", "work of separation": "an error in a change of 1.04 J/m², against a bar of 0.45 and 0.54 for predicting no change"}}, "known_limit": "Against measurements of liquid metals on crystals with a gap, this method's works of separation did worse than predicting no change. They are those of ideal, clean faces, and can be many times the measured ones, above all on diamond, SiC and nitrides. Our DFT code often warns that a k-mesh, which is shifted off Γ, lacks the crystal's symmetry. For 107 bulk crystals with that warning, the HSE06 gaps were within 0.1 eV of VASP's. Its effect on the slabs is untested.", "warnings": ["The 4f electrons of Pr are held in the core, as for a trivalent atom, by pslibrary's PAW files with an added f projector that was set by agreement with VASP.", "Nothing tests how far the two crystals would react in time, or whether this interface could be grown. Other faces, endings or oxygen contents can give very different values."], "caution": "Some of these results are doubtful; see the notes after them.", "substrate": {"formula": "KLaO2", "space_group": "R-3m", "lattice_lengths_A": [3.703, 3.703, 18.497], "face": "(10-14)", "cells_in_the_ending": 1, "outer_planes_before_relaxing": "KLaO, O at 0.4 Å, KLaO at 2.8 Å", "on_the_relaxed_bare_face": "each element's outermost atom lies at a depth of 0.0 Å for K, 0.1 Å for O and 0.1 Å for La", "hse06_gap_eV": 5.13, "r2scan_rvv10_gap_without_spin_orbit_coupling_eV": 4.18, "spin_orbit_coupling_included": true, "bare_ionisation_energy_eV": 4.74, "bare_electron_affinity_eV": -0.39}, "film": {"formula": "PrCd", "space_group": "Pm-3m", "lattice_lengths_A": [3.85, 3.85, 3.85], "face": "(110)", "cells_in_the_ending": 1, "outer_planes_before_relaxing": "PrCd, PrCd at 2.7 Å", "on_the_relaxed_bare_face": "each element's outermost atom lies at a depth of 0.0 Å for Cd and 0.1 Å for Pr", "note": "The lattice lengths are the unstrained crystal's, and the bare levels the strained film's.", "bare_work_function_eV": 3.53}, "fit": "4 cells of PrCd(110) on 3 of KLaO₂(10-14), with [001] along [20-2-1], in 83.4 Å² and 124 atoms; the film is strained by +2.0% and −2.5% in the plane and +1.0% along its normal", "values": {"electron_barrier_eV": 0.94, "hole_barrier_eV": 4.19, "work_of_separation_J_per_m2": 0.81, "shortest_distance_across_A": 2.4, "interface_dipole_eV": 2.98}, "standard_errors": {"electron_barrier_eV": 0.06, "hole_barrier_eV": 0.06, "interface_dipole_eV": 0.06}, "definitions": {"electron_barrier_eV": "The substrate's conduction edge less the Fermi level.", "hole_barrier_eV": "The Fermi level less the substrate's valence edge.", "work_of_separation_J_per_m2": "The energy to part the interface into two relaxed slabs, with the film still strained.", "shortest_distance_across_A": "The shortest distance between an atom of the substrate and one of the film.", "interface_dipole_eV": "How far joining raises the film's levels against the substrate's, from where a common vacuum level puts them.", "standard_errors": "Rough allowances for tied endings, a field in a slab, charge in r²SCAN's bands or a semimetal's gap on the k-mesh. They aren't statistical, and leave out the method's own error."}, "search": ["the learned potential PET-MAD, with D3's dispersion, relaxed 32 placings, and has a work of separation of 0.93 J/m² for this one", "KLaO₂ ends, before relaxing and in one cell of its face, in KLaO, O at 0.4 Å, KLaO at 2.8 Å", "PrCd ends, before relaxing and in one cell of its face, in PrCd, PrCd at 2.7 Å", "the potential has no spin, and was given La in place of Pr"], "other_endings": [], "bonding": "shortest distance across 2.40 Å (Pr–O, the film's atom first); contacts within 1.17 times their covalent radii and 0.7 Å of both atoms' shortest: Pr–O 4.8 per nm² at 2.40–2.61 Å, Cd–La 3.6 per nm² at 3.33–3.72 Å, Cd–K 3.6 per nm² at 3.38–3.70 Å", "structure": {"cell_A": [[0.0, 7.503, 0.0], [-11.11, 0.0, 0.0], [0.0, 0.0, 44.8]], "symbols": "O K La O O K La O O K La O O K La O O K La O O K La O O K La O O K La O O K La O O K La O O K La O O K La O O K La O O K La O O K La O O K La O O K La O O K La O O K La O O K La O O K La O Pr Cd Pr Cd Pr Cd Pr Cd Pr Cd Pr Cd Pr Cd Pr Cd Pr Cd Pr Cd Pr Cd Pr Cd Pr Cd Pr Cd Pr Cd Pr Cd Pr Cd Pr Cd Pr Cd Pr Cd", "substrate_atoms": 84, "positions_from_the_learned_potential_A": [[-5.56, 6.31, 7.39], [-3.7, 4.12, 7.29], [-3.7, 0.26, 7.45], [-5.56, 1.93, 7.64], [-7.4, 0.55, 9.79], [-5.55, 5.88, 10.06], [-5.56, 2.17, 9.99], [-3.7, 3.74, 10.23], [-5.55, 2.35, 12.47], [-3.7, 0.19, 12.66], [-3.7, 3.94, 12.66], [-5.55, 5.54, 12.86], [-7.41, 4.18, 15.1], [-5.55, 2.02, 15.3], [-5.55, 5.77, 15.3], [-3.7, 7.37, 15.5], [-5.55, 6.01, 17.74], [-3.7, 3.85, 17.94], [-3.7, 0.1, 17.94], [-5.55, 1.69, 18.13], [-7.37, 0.35, 20.4], [-5.52, 5.65, 20.58], [-5.55, 1.89, 20.6], [-3.7, 3.47, 21.04], [-5.68, 2.12, 23.41], [-7.62, 7.48, 23.09], [-7.51, 3.85, 23.1], [-5.6, 5.3, 23.69], [-1.85, 6.31, 7.39], [-11.11, 4.12, 7.29], [-0.0, 0.26, 7.45], [-1.85, 1.93, 7.64], [-3.7, 0.55, 9.79], [-1.85, 5.88, 10.06], [-1.85, 2.17, 9.99], [-0.0, 3.74, 10.23], [-1.85, 2.35, 12.47], [-0.0, 0.19, 12.66], [-0.0, 3.94, 12.66], [-1.85, 5.54, 12.86], [-3.7, 4.18, 15.1], [-1.85, 2.02, 15.3], [-1.85, 5.77, 15.3], [-0.0, 7.37, 15.5], [-1.85, 6.01, 17.74], [-0.0, 3.85, 17.94], [-0.0, 0.1, 17.94], [-1.85, 1.69, 18.13], [-3.7, 0.32, 20.46], [-1.87, 5.66, 20.59], [-1.86, 1.89, 20.61], [-0.1, 3.52, 20.73], [-1.71, 2.12, 23.4], [-3.69, 7.42, 23.34], [-3.7, 3.68, 23.46], [-1.79, 5.3, 23.69], [-9.26, 6.31, 7.39], [-7.4, 4.12, 7.29], [-7.41, 0.26, 7.45], [-9.26, 1.93, 7.64], [-11.11, 0.55, 9.79], [-9.26, 5.88, 10.06], [-9.26, 2.17, 9.99], [-7.41, 3.74, 10.23], [-9.26, 2.35, 12.47], [-7.41, 0.19, 12.66], [-7.41, 3.94, 12.66], [-9.26, 5.54, 12.86], [-11.11, 4.18, 15.1], [-9.26, 2.02, 15.3], [-9.26, 5.77, 15.3], [-7.41, 7.37, 15.5], [-9.26, 6.01, 17.74], [-7.41, 3.85, 17.94], [-7.41, 0.1, 17.94], [-9.26, 1.69, 18.13], [-0.03, 0.35, 20.4], [-9.26, 5.66, 20.35], [-9.26, 1.95, 20.48], [-7.3, 3.52, 20.73], [-9.25, 2.22, 22.77], [-10.88, 7.48, 23.1], [-11.0, 3.84, 23.09], [-9.25, 5.31, 22.84], [-6.46, 5.57, 37.51], [-3.68, 7.45, 37.31], [-3.69, 5.57, 34.58], [-6.46, 7.45, 34.8], [-6.46, 5.57, 31.85], [-3.68, 7.45, 31.85], [-3.69, 5.59, 29.21], [-6.48, 7.49, 28.77], [-6.13, 5.56, 25.98], [-3.69, 0.15, 26.69], [-0.9, 5.57, 37.51], [-9.23, 7.45, 37.31], [-9.24, 5.57, 34.58], [-0.91, 7.45, 34.8], [-0.9, 5.57, 31.85], [-9.24, 7.45, 31.85], [-9.26, 5.55, 29.07], [-0.91, 0.01, 28.77], [-1.24, 5.56, 25.98], [-9.23, 7.38, 26.36], [-6.46, 1.82, 37.51], [-3.68, 3.69, 37.31], [-3.69, 1.81, 34.58], [-6.46, 3.7, 34.8], [-6.46, 1.82, 31.85], [-3.68, 3.7, 31.85], [-3.71, 1.8, 29.33], [-6.46, 3.66, 28.78], [-6.29, 1.85, 25.83], [-3.69, 3.52, 26.75], [-0.9, 1.82, 37.51], [-9.23, 3.69, 37.31], [-9.24, 1.81, 34.58], [-0.91, 3.7, 34.8], [-0.9, 1.82, 31.85], [-9.24, 3.7, 31.85], [-9.24, 1.82, 29.04], [-0.93, 3.63, 28.78], [-1.08, 1.85, 25.83], [-9.25, 3.74, 26.29]], "relaxed_positions_A": [[-5.56, 6.31, 7.39], [-3.7, 4.12, 7.29], [-3.7, 0.26, 7.45], [-5.56, 1.93, 7.64], [-7.4, 0.55, 9.79], [-5.55, 5.88, 10.06], [-5.56, 2.17, 9.99], [-3.7, 3.74, 10.23], [-5.55, 2.35, 12.47], [-3.7, 0.19, 12.66], [-3.7, 3.94, 12.66], [-5.55, 5.54, 12.86], [-7.41, 4.18, 15.1], [-5.55, 2.02, 15.3], [-5.55, 5.77, 15.3], [-3.7, 7.37, 15.5], [-5.55, 6.01, 17.74], [-3.7, 3.85, 17.94], [-3.7, 0.1, 17.94], [-5.55, 1.69, 18.13], [-7.38, 0.33, 20.37], [-5.53, 5.66, 20.62], [-5.55, 1.87, 20.66], [-3.7, 3.46, 21.0], [-5.68, 2.13, 23.31], [-7.64, 7.47, 23.16], [-7.51, 3.84, 23.1], [-5.62, 5.3, 23.65], [-1.85, 6.31, 7.39], [-11.11, 4.12, 7.29], [-0.0, 0.26, 7.45], [-1.85, 1.93, 7.64], [-3.7, 0.55, 9.79], [-1.85, 5.88, 10.06], [-1.85, 2.17, 9.99], [-0.0, 3.74, 10.23], [-1.85, 2.35, 12.47], [0.0, 0.19, 12.66], [0.0, 3.94, 12.66], [-1.85, 5.54, 12.86], [-3.7, 4.18, 15.1], [-1.85, 2.02, 15.3], [-1.85, 5.77, 15.3], [0.0, 7.37, 15.5], [-1.85, 6.01, 17.74], [0.0, 3.85, 17.94], [0.0, 0.1, 17.94], [-1.85, 1.69, 18.13], [-3.7, 0.3, 20.42], [-1.87, 5.66, 20.62], [-1.85, 1.87, 20.66], [-0.1, 3.5, 20.73], [-1.72, 2.13, 23.3], [-3.7, 7.44, 23.36], [-3.7, 3.75, 23.43], [-1.78, 5.3, 23.65], [-9.26, 6.31, 7.39], [-7.4, 4.12, 7.29], [-7.41, 0.26, 7.45], [-9.26, 1.93, 7.64], [-11.11, 0.55, 9.79], [-9.26, 5.88, 10.06], [-9.26, 2.17, 9.99], [-7.41, 3.74, 10.23], [-9.26, 2.35, 12.47], [-7.41, 0.19, 12.66], [-7.41, 3.94, 12.66], [-9.26, 5.54, 12.86], [-11.11, 4.18, 15.1], [-9.26, 2.02, 15.3], [-9.26, 5.77, 15.3], [-7.41, 7.37, 15.5], [-9.26, 6.01, 17.74], [-7.41, 3.85, 17.94], [-7.41, 0.1, 17.94], [-9.26, 1.69, 18.13], [-0.02, 0.33, 20.37], [-9.26, 5.66, 20.36], [-9.26, 1.95, 20.5], [-7.3, 3.5, 20.73], [-9.25, 2.21, 22.76], [-10.87, 7.47, 23.16], [-11.0, 3.83, 23.1], [-9.26, 5.3, 22.8], [-6.48, 5.56, 37.49], [-3.7, 7.43, 37.29], [-3.71, 5.55, 34.56], [-6.48, 7.43, 34.77], [-6.48, 5.56, 31.82], [-3.7, 7.43, 31.82], [-3.7, 5.56, 29.23], [-6.49, 7.49, 28.8], [-6.12, 5.57, 25.98], [-3.69, 0.12, 26.73], [-0.92, 5.56, 37.49], [-9.26, 7.43, 37.29], [-9.26, 5.55, 34.56], [-0.93, 7.43, 34.77], [-0.93, 5.56, 31.82], [-9.26, 7.43, 31.82], [-9.27, 5.52, 29.04], [-0.93, 0.01, 28.8], [-1.27, 5.57, 25.98], [-9.25, 7.48, 26.48], [-6.48, 1.81, 37.49], [-3.7, 3.68, 37.29], [-3.71, 1.8, 34.56], [-6.48, 3.68, 34.77], [-6.48, 1.8, 31.82], [-3.7, 3.68, 31.82], [-3.72, 1.79, 29.35], [-6.46, 3.62, 28.74], [-6.22, 1.85, 25.83], [-3.7, 3.52, 26.75], [-0.92, 1.81, 37.49], [-9.26, 3.68, 37.29], [-9.26, 1.8, 34.56], [-0.93, 3.68, 34.77], [-0.93, 1.8, 31.82], [-9.26, 3.68, 31.82], [-9.25, 1.82, 29.1], [-0.96, 3.59, 28.75], [-1.17, 1.85, 25.83], [-9.25, 3.63, 26.38]], "largest_force_eV_per_A": 0.055}, "notes_on_the_results": {"warnings": ["The slab of KLaO₂ carries a field, by which its levels are put 0.37 eV lower at the interface than in its middle. The values are less sure for that."]}, "run_times": ["structure search with the learned potential PET-MAD and D3 (124 atoms): 140 s on 16 vCPUs (AMD EPYC).", "r²SCAN+rVV10 potentials and edges of a bulk crystal in our DFT code (4 atoms): 4 s on 16 vCPUs (AMD EPYC).", "HSE06 band edges of a bulk crystal in our DFT code (4 atoms): 6 s on 16 vCPUs (AMD EPYC).", "r²SCAN+rVV10 relaxation of a slab in our DFT code, 2 runs (124 atoms): 2,266 to 3,698 s each on 16 vCPUs (Intel Xeon).", "r²SCAN+rVV10 single point of a slab in our DFT code (124 atoms): 3,617 s on 16 vCPUs (Intel Xeon).", "r²SCAN+rVV10 relaxation of a slab in our DFT code, 2 runs (40 to 84 atoms): 47 to 105 s each on 16 vCPUs (AMD EPYC, Intel Xeon).", "r²SCAN+rVV10 single point of a slab in our DFT code, 2 runs (40 to 84 atoms): 68 to 138 s each on 16 vCPUs (AMD EPYC)."]}